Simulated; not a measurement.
{"series": "Local modes of C_O–Y_Hf in monoclinic HfO₂, by charge", "what_changes": "the charge", "about": "These values are gathered from the members' own records, and the series may have further members that aren't given here. A pair of members is compared in the methods that have both. The methods disagree on it if two put it in opposite orders, each by more than any stated margin, and it's otherwise too close to tell if one is within that margin. Signs are counted likewise. A percentage is null where the mean size is within the margin. Agreement between methods doesn't show that they're right.", "quantities": [{"quantity": "the harmonic wavenumber of the highest local vibrational mode of the defect's light atoms and their neighbours, in cm⁻¹", "methods_and_checks": ["Plane-wave PAW DFT in VASP, by finite displacements, in cells of 64 to 224 sites. Each method relaxes the defect itself, on one fixed lattice. A mode counts as local only outside the host's phonon bands, so a defect with none may still vibrate faster than one whose mode lies in a gap between them. Another method's value is for the mode that is highest in r²SCAN, though it may not be that method's own highest. It's r²SCAN's value times their ratio, which may be from a smaller cell or fewer k-points. A small v is a vacancy. For modes of heavier atoms, r²SCAN passed a check against 45 measured lines in semiconductors, with none in an oxide. It found no mode for one. Its harmonic values of the rest were 2.0% off on average and 9% at worst, and its changes between defects in one host were 8% off, with the right sign in 269 of the 270 that were over 3%. HSE06 was about 2% off, and PBEsol and RPBE 3 to 4% too low."], "members": [{"member": "0", "note": "In r²SCAN it lies 6% above the host's phonon bands. The light atom with the largest share is C (72%), which is nearest to O at 1.48 Å and Hf at 2.15 Å.", "r²SCAN": 873.0, "HSE06": 911.0, "PBEsol": 893.0, "RPBE": 872.0}, {"member": "+2", "note": "In r²SCAN it lies 31% above the host's phonon bands. The light atom with the largest share is C (61%), which is nearest to O at 1.37 Å and O at 1.43 Å.", "r²SCAN": 1076.0, "HSE06": 1126.0, "PBEsol": 1077.0, "RPBE": 1055.0}, {"member": "+3", "note": "In r²SCAN it lies 67% above the host's phonon bands. The light atom with the largest share is C (68%), which is nearest to O at 1.29 Å and O at 1.29 Å.", "r²SCAN": 1372.0, "HSE06": 1449.0, "PBEsol": 1382.0, "RPBE": 1336.0}], "agreement": {"margin": 10.0, "all methods": {"on_each_member's_sign": {"agree": 3, "disagree": 0}, "on_each_pair's_order": {"agree": 3, "disagree": 0}}, "HSE06 against r²SCAN": {"on_each_member's_sign": {"agree": 3, "disagree": 0}, "on_each_pair's_order": {"agree": 3, "disagree": 0}, "mean_difference": 55.0, "mean_absolute_difference_as_percent_of_the_mean_size": 5.0, "mean_absolute_difference_in_changes_between_members_as_percent_of_their_mean_size": 7.8}, "PBEsol against r²SCAN": {"on_each_member's_sign": {"agree": 3, "disagree": 0}, "on_each_pair's_order": {"agree": 3, "disagree": 0}, "mean_difference": 10.3, "mean_absolute_difference_as_percent_of_the_mean_size": 0.9, "mean_absolute_difference_in_changes_between_members_as_percent_of_their_mean_size": 3.8}, "RPBE against r²SCAN": {"on_each_member's_sign": {"agree": 3, "disagree": 0}, "on_each_pair's_order": {"agree": 3, "disagree": 0}, "mean_difference": -19.3, "mean_absolute_difference_as_percent_of_the_mean_size": 1.7, "mean_absolute_difference_in_changes_between_members_as_percent_of_their_mean_size": 7.0}}}]}